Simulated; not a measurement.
{"reaction": "W(CH3)3Br2 + Al(CH3)3 → W(CH3)4Br + Al(CH3)2Br", "what": "Exchange of ligands in the gas: Br on W changes places with CH3 on the Al of Al(CH3)3.", "about": "One reaction of two uncharged molecules in the gas. The first is a precursor for atomic layer or chemical vapour deposition, a fragment of one or the product of its earlier exchanges, and the other a co-reactant, etchant, by-product or radical that it may meet. Such reactions run where doses overlap, and are only analogues of those on a surface. The reaction was listed by rule, so the same pair may react faster in another way, and its molecules may never have been made. Each is taken as a monomer, though some, such as BH3 and many of Al's, dimerise. Formulas show which atoms are joined, and no multiple bonds.", "method": {"program": "PySCF 2.15.1, in Gaussian basis sets with density fitting. Elements beyond Kr have scalar-relativistic core potentials, and lighter ones no relativity.", "search": "The learned potential OrbMol-v2 searched each molecule's shapes, conformers and spins. It sought the path from random guesses with the bonds half made, and by drawing the free molecules together, and followed each saddle down on both sides. Isomers of one complex are taken to interconvert freely.", "structures": "The lowest few forms of each molecule and the lowest path's saddles were relaxed in ωB97X-D3(BJ), in def2-TZVP with def2-SVP on C and H. So were that path's intermediates, and the reactants' complex and the deepest one where the potential binds them by over 34 kJ/mol, in one whole spin. That functional also gave the harmonic vibrations (by finite differences), the dipoles, the Mayer bond orders and the Hirshfeld charges, whose free atoms are spherical, spin-restricted Hartree–Fock ones. A structure that is marked as repeated is ωB97X-V's instead, as are its vibrations.", "energies": "Single points on those structures in def2-TZVPD, with no counterpoise correction. ωB97M-V is the main method, and each molecule has the spin that is lowest in it. Open shells are unrestricted, and so is a singlet saddle, pair's complex or molecule with a partly filled d shell, where ωB97X-D3(BJ) finds that lower. Those states were tested for stability only in that functional, from which the others start. The d⁰ molecules of Cr, Ru and Os were tested too, unless a doubt says otherwise, but are taken as open shells only where all four functionals prefer that by 8 kJ/mol or more, since exact exchange favours it. Other singlet molecules are restricted and untested. r²SCAN has no exact exchange, and usually puts barriers too low. Spin–orbit coupling is left out, but for the levels of free O, OH and halogen atoms, which are from separate first-order PBE0 runs in our DFT code.", "thermal_terms": "Ideal gases at 1 bar, of rigid rotors with unscaled harmonic vibrations, each in one conformer. The entropy of modes under about 100 cm⁻¹ is damped by Grimme's formula. All the methods share these terms.", "rates": "Transition-state theory from the free reactants over each saddle, with Eckart's tunnelling. That is in series with their meeting, as hard spheres 5 Å across, and with the products' parting, by detailed balance with such a meeting (or for a single product, with its falling apart at kT/h). They're forward rates, in the limit of high pressure, with any complex in a steady state. An error of 10 kJ/mol changes one eightfold at 300 °C. The shared entropies' error can be tenfold too, and isn't in the spread."}, "known_errors": ["Against measurements on small molecules, ωB97M-V missed three of our five marks. Its reaction enthalpies are off by 7 kJ/mol on average (8%) in 27 cases with no transition metal, which passed, and by 20 (24%) in 14 with one, which missed. Its 16 rates of abstraction are off threefold on average, which passed. Its 12 other rates are off twentyfold, and their changes between like cases by 106%, which missed. The worst are its only two of transition metals: Ti(NMe2)4 with NH3 is ten million times too slow, for no known reason, and Fe(CO)4 with H2, which changes spin, 20,000 times too fast. Its 20 activation energies are off by 7 kJ/mol (42%), which missed. In that order CCSD(T), which lacks that Ti case, is off by 6%, 16%, elevenfold, eightfold and 21%. Four more cases have no calculated rate. Nearly all the rates are of silanes and germanes, and none is of Mo, W, Ru, Rh or Ir, nor of an exchange between centres, a silylation, an addition to an oxo or a transfer of O.", "In 47 random cases with a rate, most of them small, a separate search from other random starts gave one over ten times higher in 1 (2%), by 300,000 times, and over ten times lower in 2.", "DFT refines only the potential's lowest saddle for a stage, unless that fails. "], "molecules": {"W(CH3)3Br2": {"spin": "doublet", "reacting_bonds": ["W–Br 2.45 Å, order 1.05"], "charges_e": ["W +0.54"], "dipole_D": 0.49, "symmetry_number": 6}, "Al(CH3)3": {"spin": "singlet", "reacting_bonds": ["Al–C 1.96 Å, order 1.05"], "dipole_D": 0.01, "symmetry_number": 6}, "W(CH3)4Br": {"spin": "doublet", "reacting_bonds": ["W–C 2.13 Å, order 1.06"], "charges_e": ["W +0.52"], "dipole_D": 0.44, "symmetry_number": 4}, "Al(CH3)2Br": {"spin": "singlet", "reacting_bonds": ["Al–Br 2.27 Å, order 1.12"], "charges_e": ["Al +0.55"], "dipole_D": 2.3, "symmetry_number": 2}}, "reaction_enthalpy_at_298_K_kJ_mol": {"ωB97M-V": -9.3, "PW6B95-D3(BJ)": -3.7, "PBE0-D3(BJ)": -7.1, "r²SCAN-D4": -8.5, "range": "5.6 kJ/mol, of values near zero", "signs": "agree"}, "of_which_zero_point_kJ_mol": 5.7, "reaction_entropy_at_298_K_J_mol_K": 2.7, "ωB97M-V_reaction_free_energy_at_1_bar_kJ_mol": {"100 °C": -11.1, "200 °C": -12.5, "300 °C": -14.1, "400 °C": -15.7}, "paths": [{"whole_spin": "doublet", "tries": 176, "path": "The lowest found. A lower one may exist.", "stages": [{"saddle_between": "the reactants' complex and an intermediate with both the old and the new bonds, by descents in DFT", "imaginary_mode_cm-1": "39i", "enthalpy_over_the_free_reactants_at_298_K_kJ_mol": {"ωB97M-V": -13.3, "PW6B95-D3(BJ)": -16.3, "PBE0-D3(BJ)": -12.4, "r²SCAN-D4": -8.9, "range": "7.4 kJ/mol, 58% of their mean size", "signs": "agree"}, "of_which_zero_point_kJ_mol": 9.0, "entropy_at_298_K_J_mol_K": -192.0, "parting": ["W–Br 2.52 Å, order 0.83", "Al–C 1.98 Å, order 0.98"], "forming": ["W–C 3.50 Å, order 0.10", "Al–Br 2.65 Å, order 0.33"], "charge_on_the_first_reactants_atoms_e": 0.28, "spin_on_them": 0.98, "structure_Å": "W 0.00 0.00 0.00; Br 2.45 -0.14 -0.59; Br -1.31 0.07 -1.97; C -1.56 0.02 1.44; H -2.29 -0.74 1.12; H -2.06 1.01 1.49; H -1.22 -0.25 2.45; C 0.26 -1.96 0.69; H -0.68 -2.46 0.98; H 0.80 -2.56 -0.07; H 0.91 -1.89 1.58; C 0.67 1.53 1.30; H 1.04 0.96 2.18; H -0.12 2.21 1.63; H 1.51 2.10 0.89; Al 2.33 1.93 -2.24; C 2.04 0.91 -3.90; H 1.93 1.60 -4.76; H 2.90 0.26 -4.13; H 1.14 0.28 -3.88; C 4.12 2.66 -1.86; H 4.32 3.55 -2.48; H 4.92 1.93 -2.08; H 4.23 2.96 -0.81; C 0.82 3.02 -1.57; H 1.15 3.74 -0.79; H 0.48 3.62 -2.43; H -0.10 2.55 -1.19"}, {"no_barrier": "On the potential the free products can fall together into an intermediate with both the old and the new bonds with no barrier. ωB97X-D3(BJ) single points at 16 places on that approach, from +4 to -59 kJ/mol over those molecules in their lowest spins, show none over 4 kJ/mol, though one between two of them wouldn't show, and that functional and basis tend to bind more than ωB97M-V does."}], "lowest_complexes_found": [{"what": "the products' complex", "enthalpy_over_the_free_reactants_at_298_K_kJ_mol": {"ωB97M-V": -87.1, "PW6B95-D3(BJ)": -84.1, "PBE0-D3(BJ)": -82.3, "r²SCAN-D4": -71.7, "range": "15.4 kJ/mol, 19% of their mean size", "signs": "agree"}, "entropy_at_298_K_J_mol_K": -188.8, "parting": ["W–Br 2.69 Å, order 0.51", "Al–C 3.85 Å, order 0.00"], "forming": ["W–C 2.12 Å, order 1.15", "Al–Br 2.42 Å, order 0.66"], "other_bonds_between_the_two": ["Br–Al 2.42 Å, order 0.66"], "charge_on_the_first_reactants_atoms_e": 0.1, "spin_on_them": 0.97}, {"what": "the reactants' complex", "enthalpy_over_the_free_reactants_at_298_K_kJ_mol": {"ωB97M-V": -38.1, "PW6B95-D3(BJ)": -42.0, "PBE0-D3(BJ)": -40.4, "r²SCAN-D4": -37.4, "range": "4.6 kJ/mol, 12% of their mean size", "signs": "agree"}, "entropy_at_298_K_J_mol_K": -159.3, "parting": ["W–Br 2.50 Å, order 0.86", "Al–C 1.97 Å, order 1.02"], "forming": ["W–C 3.87 Å, order 0.04", "Al–Br 2.67 Å, order 0.30"], "charge_on_the_first_reactants_atoms_e": 0.26, "spin_on_them": 0.99}]}], "rates": {"°C": [100, 200, 300, 400], "log10_rate_constant_cm3_per_molecule_and_s": {"ωB97M-V": [-14.5, -14.6, -14.7, -14.6], "PW6B95-D3(BJ)": [-14.1, -14.3, -14.4, -14.4], "PBE0-D3(BJ)": [-14.6, -14.7, -14.7, -14.7], "r²SCAN-D4": [-15.1, -15.1, -15.1, -15.0], "range": [1.0, 0.8, 0.7, 0.6]}, "ωB97M-V_log10_chance_per_collision": [-5.0, -5.1, -5.2, -5.2], "ωB97M-V_limited_at_300_°C_by": "a saddle", "ωB97M-V_tunnelling_factor_at_the_highest_saddle": [1.0, 1.0, 1.0, 1.0]}, "doubts": ["An open 5d shell has strong spin–orbit coupling, which is left out, and can move these energies by tens of kJ/mol.", "Some of these results are doubtful; see the notes after them."], "notes_on_the_results": {"doubts": ["Its highest saddle lies below the free reactants in electronic energy, where transition-state theory overstates the rate. No barrier was sought on the way into the complex before it."]}, "run_times": ["search over shapes, conformers and spins, with the learned potential OrbMol-v2, 4 runs (10 to 18 atoms): 22 to 44 s each on 4 vCPUs (AMD EPYC, Intel Xeon).", "ωB97X-D3(BJ) relaxations and vibrations, and single points in four functionals, in PySCF, 2 runs (15 to 18 atoms): 2,830 to 3,369 s each on 8 vCPUs (AMD EPYC, Intel Xeon).", "ωB97X-D3(BJ) relaxations and vibrations, and single points in four functionals, in PySCF, 2 runs (10 to 13 atoms): 243 to 320 s each on 4 vCPUs (AMD EPYC).", "search for a reaction's path, with the learned potential OrbMol-v2, 2 runs (28 atoms): 909 to 1,816 s each on 16 vCPUs (AMD EPYC, Intel Xeon).", "ωB97X-D3(BJ) saddle search and vibrations, and single points in four functionals, in PySCF (28 atoms): 16,583 s on 16 vCPUs (AMD EPYC).", "ωB97X-D3(BJ) single points along a path, in PySCF (28 atoms): 3,048 s on 16 vCPUs (Intel Xeon).", "ωB97X-D3(BJ) relaxation of a complex, its vibrations, and single points in four functionals, in PySCF, 3 runs (28 atoms): 8,637 to 10,832 s each on 16 vCPUs (AMD EPYC, Intel Xeon).", "ωB97X-V relaxation of a complex, its vibrations, and single points in four functionals, in PySCF (28 atoms): 8,015 s on 32 vCPUs (AMD EPYC)."]}